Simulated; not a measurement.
{"formula": "CaMnSi", "space_group": "P4/nmm", "property": "effective masses", "method": {"name": "r²SCAN+rVV10 without spin–orbit coupling or phonons, as the bare bands' conductivity masses, averaged over each edge's carriers at 300 K", "program": "The DFT code and BoltzTraP2 26.3.1", "known_error": "Our tests don't cover masses that fail their checks, or that are from a gap under 0.1 eV."}, "notes": ["Carrier masses, by BoltzTraP2 on the DFT code's bands in r²SCAN+rVV10 without spin–orbit coupling, whose gap is 0.09 eV. They are averaged over the carriers in all of a band edge's valleys at 300 K, with one relaxation time. The figures in these notes are only a guide, and aren't given as values.", "The remaining notes are on the crystal's structure and ground state.", "r²SCAN+rVV10 can choose the wrong magnetic order, or give one to a crystal that really has none."], "caution": "Some of these results are doubtful; see the notes after them.", "values": {"electron_mass_mₑ": null, "hole_mass_mₑ": null}, "structure": {"origin_choice": 2, "cell": {"a": 4.182, "c": 7.035}, "sites": [["Ca", "2c", 0.25, 0.25, 0.3331], ["Mn", "2a", 0.75, 0.25, 0], ["Si", "2c", 0.25, 0.25, 0.7903]], "relaxed_in": "r²SCAN+rVV10", "starting_structure": "a guess, made by putting other elements into a known structure and scaling its cell"}, "ground_state": {"method": "r²SCAN+rVV10", "program": "dft", "energy_above_hull_meV_per_atom": 0, "magnetic_order": "antiferromagnetic"}, "notes_on_the_results": {"notes": ["Electrons: 0.43 mₑ in the ab plane and 2.84 along c, with a harmonic mean of 0.60. Their density-of-states mass, with all bands and valleys, is 0.75 mₑ. At the edge's own wavevector, the next band of its spin lies 0.14 eV higher. Among the states within 0.1 eV of the edge, that vertical distance falls to zero.", "Holes: 0.24 mₑ in the ab plane and 10.3 along c, with a harmonic mean of 0.36. Their density-of-states mass, with all bands and valleys, is 1.27 mₑ. Two bands of one spin meet at the edge.", "The magnetic cell is twice as large as the crystal's primitive cell. That folds the bands, so the next band can be the same one, brought from another wavevector.", "With a gap under 0.1 eV the masses are unsure, since a slight error in the levels could close it, or change a light mass greatly.", "The remaining notes are on the crystal's structure and ground state.", "The crystal's strongest bonds, judged by their lengths, formed layers before its relaxation, and now form a three-dimensional network.", "Calculated moments can open a gap as narrow as this crystal's in one that is really a metal, as r²SCAN's do in TaSe₂, though a real gap may also be wider."]}, "run_times": {"this_property": ["r²SCAN+rVV10 single point with band energies, 7 runs (12 atoms, 392 k-points, spin-polarised): from 10 s (bands at 1 k-point) to 51 s (bands at 320 k-points) on 16 vCPUs (AMD EPYC), summing to 3.7 min.", "BoltzTraP2, band interpolation and Boltzmann transport (12 atoms, 18 bands, 622 irreducible k-points): 17 s on 4 vCPUs (Intel Xeon).", "Together these used 60 vCPU-minutes."]}}